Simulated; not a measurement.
{"property": "how strain changes a point defect's energies", "host": "silicon", "formula": "Si", "defect": "Se on a site of Si paired with Te on a site of Si", "symbol": "Se_Si–Te_Si", "method": "Plane-wave PAW DFT, in a supercell of 256 sites with one k-point away from Γ, Gaussian smearing of 0.01 eV and no symmetry, at 0 K and without vibrations, dispersion or spin–orbit coupling. Each charge starts from its own lowest site, structure and spin, which a search of many sites, rebonded shapes and random moves had found in r²SCAN and HSE06, without strain and with an older build. HSE06 relaxed the atoms to 0.005 eV/Å without strain, and to 0.01 at each strain of the series. DD-r²SCAN and r²SCAN each moved the atoms again, without strain. Each method has its own lattice and elastic constants, and its cutoff's middle is 390 eV in HSE06, 450 eV in DD-r²SCAN and 450 eV in r²SCAN. DD-r²SCAN is a dielectric-dependent global hybrid on r²SCAN, whose 8.5% of exact exchange is the inverse of r²SCAN's optical permittivity. G₀W₀ gives only the slope of the host's gap, on r²SCAN's orbitals and lattice and among 6×6×6 k-points, and warned that its gap or screening isn't converged. Each relaxed cell was searched for lower electronic states, with an open shell's net spin held. A strained one starts from the unstrained structure and magnetic order, so another form may come lower under strain. Dipoles come from the stress less the perfect supercell's, averaged over the defect's own symmetry. Charged formation energies have Kumagai and Oba's correction, with r²SCAN's static permittivity and its slope in the strain. Their dipoles take the band edge's own slope, in place of the program's estimated offset.", "known_error": "Against measurements, and as a share of their mean size, HSE06 missed the volumes of 12 dopants in Si, Ge, GaAs and diamond by 20% on average, the pressure shifts of 16 levels in Si, Ge, GaAs and InP by 19%, and the traceless dipoles of 6 defects in Si and diamond by 26%, with every clear sign right. Most of those levels' shifts are largely the band's own. No other host was checked, and so no oxide or nitride.", "definitions": "Strain and stress are positive in tension. The conventional cell's a lies along x and its b in the plane of x and y, and tensors are listed as xx, yy, zz, yz, xz and xy. The elastic dipole is minus the formation energy's slope in the strain, with the atoms' chemical potentials fixed. The relaxation volume is that energy's slope in the pressure, where 1 Å³ is 6.24 meV/GPa. It's the crystal's change of volume at a fixed number of sites. An atom's listed neighbours are only its nearest, and may leave out bonds that are over about a tenth longer. A charged defect's values depend on where its electrons go, and have the Fermi level tied to the valence band's top unless they name the conduction band. Where a strain splits either edge, dipoles and slopes take its mean, while the series takes the highest valence state and the lowest conduction one. Under biaxial strain the crystal is a film on the named plane with a free face, and under uniaxial stress a bar along the named direction with free sides, both by linear elasticity. Slopes are for the printed orientation under each equivalent plane or direction. The series takes at each sign the one that lowers the energy most, as if the defect could turn. Each charge is oriented and turned by itself, so the difference of two charges' printed slopes needn't be a level's.", "notes": [], "host_crystal": {"space_group": "Fd-3m", "a_b_c_Å": {"HSE06": [5.439, 5.439, 5.439], "DD-r²SCAN": [5.438, 5.438, 5.438], "r²SCAN": [5.444, 5.444, 5.444]}, "volume_per_atom_Å3": {"HSE06": 20.11, "DD-r²SCAN": 20.1, "r²SCAN": 20.17}, "bulk_modulus_GPa": {"HSE06": 98, "DD-r²SCAN": 99, "r²SCAN": 97}, "elastic_constants_in_HSE06_GPa": {"C11": 169, "C12": 63, "C44": 81}, "band_gap_eV": {"HSE06": 1.14, "DD-r²SCAN": 1.13, "r²SCAN": 0.77}, "gap_under_pressure_meV_per_GPa": {"HSE06": -17.8, "DD-r²SCAN": -17.0, "r²SCAN": -17.7, "G₀W₀": -15.4}, "dipole_to_add_per_unit_charge_for_the_conduction_band_in_HSE06_eV": [-1.7, -1.7, -1.7, 0.0, 0.0, 0.0]}, "states": [{"charge": 2, "net_spin_μB": 0, "structure_in_HSE06": {"point_group_within_0.04_Å": "3m", "in_words": "One Se has 3 Si at 2.39 Å, and lies 0.99 Å from a site of Si, which in the perfect crystal has 4 neighbours at a mean 2.35 Å. One Te has 3 Si at 2.57 Å, and lies on a site of Si, which in the perfect crystal has 4 neighbours at a mean 2.35 Å.", "nearest_atoms_Å": ["Se -0.96 -0.96 0.96", "Te 0.96 0.96 -0.96", "Si -1.90 1.03 1.90", "Si -1.90 -1.90 -1.03", "Si 1.03 -1.90 1.90", "Si -0.46 2.48 -2.48", "Si 2.47 2.48 0.46", "Si 2.47 -0.46 -2.47"]}, "Bader_charges_and_volumes_in_HSE06": "Se -1.15 e and 27.5 Å³; Te -0.70 e and 35.2 Å³", "elastic_dipole_eV": {"HSE06": [11.1, 11.1, 11.1, -3.6, -3.6, 3.6], "DD-r²SCAN": [11.5, 11.5, 11.5, -3.7, -3.7, 3.7], "r²SCAN": [11.5, 11.5, 11.5, -3.6, -3.6, 3.6]}, "relaxation_volume_Å3": {"HSE06": 18.2, "DD-r²SCAN": 18.7, "r²SCAN": 19.0}, "relaxation_volume_with_the_Fermi_level_at_the_conduction_band_Å3": {"HSE06": 12.5, "DD-r²SCAN": 13.2, "r²SCAN": 13.4}, "slopes_of_the_formation_energy": {"meV_per_%_of_biaxial_strain": {"(0 0 1), (0 1 0), (1 0 0)": {"HSE06": -140, "DD-r²SCAN": -146, "r²SCAN": -146}}, "meV_per_%_of_strain_under_uniaxial_stress": {"[1 1 0], [1 0 -1], [0 1 -1]": {"HSE06": -103, "DD-r²SCAN": -108, "r²SCAN": -106}, "[1 -1 0], [0 1 1], [1 0 1]": {"HSE06": -27, "DD-r²SCAN": -29, "r²SCAN": -30}}}}, {"charge": 1, "net_spin_μB": 1, "structure_in_HSE06": {"point_group_within_0.04_Å": "3m", "in_words": "One Se has 3 Si at 2.42 Å, and lies 0.89 Å from a site of Si, which in the perfect crystal has 4 neighbours at a mean 2.35 Å. One Te has 3 Si at 2.56 Å, and lies on a site of Si, which in the perfect crystal has 4 neighbours at a mean 2.35 Å. The largest moments, in μB, are 0.10 on Si, 0.10 on Si and 0.10 on Si.", "nearest_atoms_Å": ["Se -0.94 -0.94 0.94", "Te 0.94 0.94 -0.94", "Si -1.95 1.02 1.95", "Si -1.95 -1.95 -1.02", "Si 1.02 -1.95 1.95", "Si -0.51 2.44 -2.44", "Si 2.44 2.44 0.51", "Si 2.44 -0.51 -2.44"]}, "Bader_charges_and_volumes_in_HSE06": "Se -1.06 e and 27.5 Å³; Te -0.68 e and 34.8 Å³", "elastic_dipole_eV": {"HSE06": [10.4, 10.4, 10.4, -2.4, -2.4, 2.4], "DD-r²SCAN": [10.9, 10.9, 10.9, -2.5, -2.5, 2.5], "r²SCAN": [10.8, 10.8, 10.8, -2.4, -2.4, 2.4]}, "relaxation_volume_Å3": {"HSE06": 17.1, "DD-r²SCAN": 17.7, "r²SCAN": 17.8}, "relaxation_volume_with_the_Fermi_level_at_the_conduction_band_Å3": {"HSE06": 14.2, "DD-r²SCAN": 14.9, "r²SCAN": 15.0}, "slopes_of_the_formation_energy": {"meV_per_%_of_biaxial_strain": {"(0 0 1), (0 1 0), (1 0 0)": {"HSE06": -131, "DD-r²SCAN": -138, "r²SCAN": -136}}, "meV_per_%_of_strain_under_uniaxial_stress": {"[1 1 0], [1 0 -1], [0 1 -1]": {"HSE06": -87, "DD-r²SCAN": -91, "r²SCAN": -90}, "[1 -1 0], [0 1 1], [1 0 1]": {"HSE06": -36, "DD-r²SCAN": -38, "r²SCAN": -38}}}}, {"charge": 0, "net_spin_μB": 0, "structure_in_HSE06": {"point_group_within_0.04_Å": "3m", "in_words": "One Se has 3 Si at 2.44 Å, and lies 0.82 Å from a site of Si, which in the perfect crystal has 4 neighbours at a mean 2.35 Å. One Te has 3 Si at 2.56 Å, and lies on a site of Si, which in the perfect crystal has 4 neighbours at a mean 2.35 Å.", "nearest_atoms_Å": ["Se -0.94 -0.94 0.94", "Te 0.94 0.94 -0.94", "Si -1.98 1.00 1.98", "Si -1.98 -1.98 -1.00", "Si 1.00 -1.98 1.98", "Si 2.41 -0.55 -2.41", "Si -0.55 2.41 -2.41", "Si 2.41 2.41 0.55"]}, "Bader_charges_and_volumes_in_HSE06": "Se -1.00 e and 27.5 Å³; Te -0.66 e and 34.6 Å³", "elastic_dipole_eV": {"HSE06": [9.3, 9.3, 9.3, -0.8, -0.8, 0.8], "DD-r²SCAN": [9.7, 9.7, 9.7, -0.9, -0.9, 0.9], "r²SCAN": [9.6, 9.6, 9.6, -0.9, -0.9, 0.9]}, "relaxation_volume_Å3": {"HSE06": 15.2, "DD-r²SCAN": 15.8, "r²SCAN": 15.9}, "slopes_of_the_formation_energy": {"meV_per_%_of_biaxial_strain": {"(0 0 1), (0 1 0), (1 0 0)": {"HSE06": -117, "DD-r²SCAN": -123, "r²SCAN": -122}}, "meV_per_%_of_strain_under_uniaxial_stress": {"[1 1 0], [1 0 -1], [0 1 -1]": {"HSE06": -63, "DD-r²SCAN": -67, "r²SCAN": -66}, "[1 -1 0], [0 1 1], [1 0 1]": {"HSE06": -46, "DD-r²SCAN": -48, "r²SCAN": -48}}}}], "levels": [{"transition": "(+2/+1)", "above_the_valence_band_eV": {"HSE06": 0.76, "DD-r²SCAN": 0.67, "r²SCAN": 0.42}, "growth_of_its_distance_from_the_valence_band_meV_per_GPa": {"HSE06": -7, "DD-r²SCAN": -6, "r²SCAN": -8}, "growth_of_its_distance_from_the_conduction_band_meV_per_GPa": {"HSE06": -11, "DD-r²SCAN": -11, "r²SCAN": -10}}, {"transition": "(+1/0)", "above_the_valence_band_eV": {"HSE06": 1.04, "DD-r²SCAN": 0.98, "r²SCAN": 0.71}, "growth_of_its_distance_from_the_valence_band_meV_per_GPa": {"HSE06": -12, "DD-r²SCAN": -12, "r²SCAN": -12}, "growth_of_its_distance_from_the_conduction_band_meV_per_GPa": {"HSE06": -6, "DD-r²SCAN": -5, "r²SCAN": -6}}], "agreement_of_the_methods": "Each of the defect's volumes and slopes has 3 methods. Of the 18 that aren't close to zero, they agree on every sign, and their range is a median 5% of the largest size. They agree on the order of the charges' volumes.", "series_in_HSE06": {"hydrostatic_pressure": {"volume_change_%": [-1.5, 0.0, 1.5], "pressure_GPa": [1.52, 0.0, -1.42], "band_gap_eV": [1.109, 1.136, 1.162], "charge_+2": {"change_in_formation_energy_meV": [169, 0, -166], "the_same_at_the_conduction_band_meV": [115, 0, -115], "mean_distance_from_Se_to_its_3_nearest_Si_Å": [2.383, 2.394, 2.404], "mean_distance_from_Te_to_its_3_nearest_Si_Å": [2.558, 2.568, 2.577]}, "charge_+1": {"change_in_formation_energy_meV": [158, 0, -157], "the_same_at_the_conduction_band_meV": [130, 0, -131], "mean_distance_from_Se_to_its_3_nearest_Si_Å": [2.409, 2.421, 2.433], "mean_distance_from_Te_to_its_3_nearest_Si_Å": [2.554, 2.564, 2.573]}, "charge_0": {"change_in_formation_energy_meV": [139, 0, -139], "mean_distance_from_Se_to_its_3_nearest_Si_Å": [2.424, 2.436, 2.448], "mean_distance_from_Te_to_its_3_nearest_Si_Å": [2.554, 2.564, 2.574]}, "(+2/+1)_above_the_valence_band_eV": [0.747, 0.758, 0.768], "(+1/0)_above_the_valence_band_eV": [1.023, 1.042, 1.06]}, "biaxial_strain_on_(0 0 1)_unless_another_is_named": {"strain_%": [-2.0, -1.0, 0.0, 1.0, 2.0], "stress_GPa": [-3.92, -1.9, 0.0, 1.8, 3.49], "volume_change_per_unit_strain": 1.26, "band_gap_eV": [0.89, 1.015, 1.136, 0.965, 0.799], "rise_of_the_valence_top_beyond_its_mean_slope_meV": [97, 46, 0, 86, 169], "what_spin–orbit_coupling_would_add_to_that_rise_meV": [0, 0, 0, -14, -16], "charge_+2": {"change_in_formation_energy_meV": [446, 225, 0, 25, 32], "the_same_at_the_conduction_band_meV": [-46, -17, 0, -317, -642], "mean_distance_from_Se_to_its_3_nearest_Si_Å": [2.376, 2.385, 2.394, 2.403, 2.412], "mean_distance_from_Te_to_its_3_nearest_Si_Å": [2.552, 2.56, 2.568, 2.576, 2.584]}, "charge_+1": {"change_in_formation_energy_meV": [285, 157, 0, -67, -172], "the_same_at_the_conduction_band_meV": [39, 36, 0, -238, -509], "mean_distance_from_Se_to_its_3_nearest_Si_Å": [2.399, 2.409, 2.421, 2.429, 2.436], "mean_distance_from_Te_to_its_3_nearest_Si_Å": [2.55, 2.556, 2.564, 2.572, 2.581]}, "charge_0": {"change_in_formation_energy_meV": [110, 81, 0, -156, -377], "mean_distance_from_Se_to_its_3_nearest_Si_Å": [2.412, 2.425, 2.436, 2.442, 2.446], "mean_distance_from_Te_to_its_3_nearest_Si_Å": [2.55, 2.556, 2.564, 2.572, 2.581]}, "(+2/+1)_above_the_valence_band_eV": [0.597, 0.69, 0.758, 0.667, 0.555], "(+1/0)_above_the_valence_band_eV": [0.867, 0.966, 1.042, 0.953, 0.837], "notes": ["At +2%, (+1/0) lies in the conduction band, so the charge 0 isn't stable in the gap there, though the supercell holds it."]}, "uniaxial_stress_along_[1 1 0]_unless_another_is_named": {"strain_%": [-1.0, 0.0, 1.0], "stress_GPa": [-1.76, 0.0, 1.7], "volume_change_per_unit_strain": 0.59, "band_gap_eV": [1.027, 1.136, 1.048], "rise_of_the_valence_top_beyond_its_mean_slope_meV": [74, 0, 40], "what_spin–orbit_coupling_would_add_to_that_rise_meV": [-13, 0, -5], "charge_+2": {"direction": ["[1 -1 0]", null, "[1 1 0]"], "change_in_formation_energy_meV": [172, 0, -29], "the_same_at_the_conduction_band_meV": [-46, 0, -205], "mean_distance_from_Se_to_its_3_nearest_Si_Å": [2.386, 2.394, 2.394], "mean_distance_from_Te_to_its_3_nearest_Si_Å": [2.562, 2.568, 2.569]}, "charge_+1": {"direction": ["[1 -1 0]", null, "[1 1 0]"], "change_in_formation_energy_meV": [98, 0, -54], "the_same_at_the_conduction_band_meV": [-11, 0, -142], "mean_distance_from_Se_to_its_3_nearest_Si_Å": [2.413, 2.421, 2.423], "mean_distance_from_Te_to_its_3_nearest_Si_Å": [2.558, 2.564, 2.566]}, "charge_0": {"direction": ["[1 -1 0]", null, "[1 1 0]"], "change_in_formation_energy_meV": [22, 0, -73], "mean_distance_from_Se_to_its_3_nearest_Si_Å": [2.428, 2.436, 2.44], "mean_distance_from_Te_to_its_3_nearest_Si_Å": [2.558, 2.564, 2.566]}, "(+2/+1)_above_the_valence_band_eV": [0.684, 0.758, 0.733], "(+1/0)_above_the_valence_band_eV": [0.966, 1.042, 1.023]}}, "run_times": ["HSE06 relaxation and search for lower states of the perfect supercell, in the DFT code (256 atoms): 30 s on one H200.", "HSE06 relaxation and search for lower states, in the DFT code, 3 runs (256 atoms): 43 to 57 s each on one H100.", "HSE06 relaxations and searches for lower states under strain of the perfect supercell, in the DFT code, 2 runs (256 atoms): 59 to 105 s each on one H100.", "HSE06 relaxations and searches for lower states under strain of the perfect supercell, in the DFT code, 2 runs (256 atoms): 61 to 65 s each on one H200.", "HSE06 relaxations and searches for lower states under strain, in the DFT code, 3 runs (256 atoms): 289 to 343 s each on one H100.", "DD-r²SCAN relaxation and search for lower states of the perfect supercell, in the DFT code (256 atoms): 47 s on one H200.", "DD-r²SCAN relaxation and search for lower states, in the DFT code, 3 runs (256 atoms): 56 to 85 s each on one H100.", "r²SCAN relaxation and search for lower states of the perfect supercell, in the DFT code (256 atoms): 158 s on 16 vCPUs (AMD EPYC).", "r²SCAN relaxation and search for lower states, in the DFT code, 3 runs (256 atoms): 308 to 709 s each on 16 vCPUs (AMD EPYC 9755)."]}